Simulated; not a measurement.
{"series": "Wet etching by HF₂⁻, with 6 further water molecules: MO₂(OH)–OMO₂OH", "what_changes": "the element M", "about": "These values are gathered from the members' own records, and the series may have further members that aren't given here. A pair of members is compared in the methods that have both. The methods disagree on it if two put it in opposite orders, each by more than any stated margin, and it's otherwise too close to tell if one is within that margin. Signs are counted likewise. A percentage is null where the mean size is within the margin. Agreement between methods doesn't show that they're right.", "quantities": [{"quantity": "the free-energy barrier at 25 °C, in kJ/mol, as the largest rise from the separate reactants, their complex or an intermediate", "methods_and_checks": ["Each cluster is a free molecule, whose name gives the bond that breaks after a dash, or as atoms 1 and 2 of its SMILES, and one step's rate isn't a film's etch rate. The functionals' values are def2-TZVPD single points by PySCF 2.15.1, in SMD water unless another continuum is named, on B3LYP-D4's structures, which a learned potential proposed, and with B3LYP-D4's vibrations. Any CCSD(T) is Psi4 1.11's DLPNO, with MP2's correction to the basis limit and ωB97M-V's solvation. The separate reactants are the cluster alone, and the etchant with its waters, each at 1 mol/L but for water, which is pure. Every method's barrier is along the path whose top is the lowest found by ωB97M-V, though it may start from a minimum beside that path, and every method's highest free energy is on that same path, which needn't be the lowest by the other methods. These calculations missed their check against measurements. ωB97M-V's barriers are 13 kJ/mol (17%) off on average for molecules in water, and order 49 of 53 clearly different pairs rightly, but its differences are about as far off as the measured ones are large. Against films' etch rates it's 27 kJ/mol (30%) off for Si, Ge and their compounds, and 44 (54%) too low for metals' oxides. It orders only 24 of 35 clear pairs of films rightly, and wrongly makes nitride faster than silica in dilute HF, and Ge slower than Si in H₂O₂.", "A metal starts with at most four neighbours here, fewer than it has in many solids, and so may react far more easily than its film. Its levels include its uptake of water, which is taken to be fast, so they aren't like for like with a nonmetal's. It can take up only the case's own few waters, which it shares with any second metal, so it may still have too few."], "members": [{"member": "MoO₂(OH)–OMoO₂OH", "note": "Binding first.", "ωB97M-V": 29.6, "PBE0-D3(BJ)": 30.6, "r²SCAN-D4": 36.4, "LC-ωPBE-D3(BJ)": 29.1, "ωB97M-V in C-PCM": 34.1}, {"member": "WO₂(OH)–OWO₂OH", "note": "Binding first.", "ωB97M-V": 49.1, "PBE0-D3(BJ)": 56.4, "r²SCAN-D4": 53.9, "LC-ωPBE-D3(BJ)": 53.2, "ωB97M-V in C-PCM": 65.9}], "agreement": {"margin": 4.0, "all methods": {"on_each_member's_sign": {"agree": 2, "disagree": 0}, "on_each_pair's_order": {"agree": 1, "disagree": 0}}, "PBE0-D3(BJ) against ωB97M-V": {"on_each_member's_sign": {"agree": 2, "disagree": 0}, "on_each_pair's_order": {"agree": 1, "disagree": 0}, "mean_difference": 4.15, "mean_absolute_difference_as_percent_of_the_mean_size": 10.5, "mean_absolute_difference_in_changes_between_members_as_percent_of_their_mean_size": 32.3}, "r²SCAN-D4 against ωB97M-V": {"on_each_member's_sign": {"agree": 2, "disagree": 0}, "on_each_pair's_order": {"agree": 1, "disagree": 0}, "mean_difference": 5.8, "mean_absolute_difference_as_percent_of_the_mean_size": 14.7, "mean_absolute_difference_in_changes_between_members_as_percent_of_their_mean_size": 10.3}, "LC-ωPBE-D3(BJ) against ωB97M-V": {"on_each_member's_sign": {"agree": 2, "disagree": 0}, "on_each_pair's_order": {"agree": 1, "disagree": 0}, "mean_difference": 1.8, "mean_absolute_difference_as_percent_of_the_mean_size": 5.8, "mean_absolute_difference_in_changes_between_members_as_percent_of_their_mean_size": 23.6}, "ωB97M-V in C-PCM against ωB97M-V": {"on_each_member's_sign": {"agree": 2, "disagree": 0}, "on_each_pair's_order": {"agree": 1, "disagree": 0}, "mean_difference": 10.7, "mean_absolute_difference_as_percent_of_the_mean_size": 27.1, "mean_absolute_difference_in_changes_between_members_as_percent_of_their_mean_size": 63.1}}}, {"quantity": "the path's highest free energy above the separate reactants at 25 °C, in kJ/mol", "methods_and_checks": ["Each cluster is a free molecule, whose name gives the bond that breaks after a dash, or as atoms 1 and 2 of its SMILES, and one step's rate isn't a film's etch rate. The functionals' values are def2-TZVPD single points by PySCF 2.15.1, in SMD water unless another continuum is named, on B3LYP-D4's structures, which a learned potential proposed, and with B3LYP-D4's vibrations. Any CCSD(T) is Psi4 1.11's DLPNO, with MP2's correction to the basis limit and ωB97M-V's solvation. The separate reactants are the cluster alone, and the etchant with its waters, each at 1 mol/L but for water, which is pure. Every method's barrier is along the path whose top is the lowest found by ωB97M-V, though it may start from a minimum beside that path, and every method's highest free energy is on that same path, which needn't be the lowest by the other methods. These calculations missed their check against measurements. ωB97M-V's barriers are 13 kJ/mol (17%) off on average for molecules in water, and order 49 of 53 clearly different pairs rightly, but its differences are about as far off as the measured ones are large. Against films' etch rates it's 27 kJ/mol (30%) off for Si, Ge and their compounds, and 44 (54%) too low for metals' oxides. It orders only 24 of 35 clear pairs of films rightly, and wrongly makes nitride faster than silica in dilute HF, and Ge slower than Si in H₂O₂.", "A metal starts with at most four neighbours here, fewer than it has in many solids, and so may react far more easily than its film. Its levels include its uptake of water, which is taken to be fast, so they aren't like for like with a nonmetal's. It can take up only the case's own few waters, which it shares with any second metal, so it may still have too few."], "members": [{"member": "MoO₂(OH)–OMoO₂OH", "ωB97M-V": -3.7, "PBE0-D3(BJ)": 1.1, "r²SCAN-D4": -16.3, "LC-ωPBE-D3(BJ)": -7.0, "ωB97M-V in C-PCM": -32.6}, {"member": "WO₂(OH)–OWO₂OH", "ωB97M-V": -53.5, "PBE0-D3(BJ)": -32.3, "r²SCAN-D4": -56.1, "LC-ωPBE-D3(BJ)": -57.5, "ωB97M-V in C-PCM": -98.5}], "agreement": {"margin": 4.0, "all methods": {"on_each_member's_sign": {"agree": 1, "disagree": 0, "too_close_to_tell": 1}, "on_each_pair's_order": {"agree": 1, "disagree": 0}}, "PBE0-D3(BJ) against ωB97M-V": {"on_each_member's_sign": {"agree": 1, "disagree": 0, "too_close_to_tell": 1}, "on_each_pair's_order": {"agree": 1, "disagree": 0}, "mean_difference": 13.0, "mean_absolute_difference_as_percent_of_the_mean_size": 45.5, "mean_absolute_difference_in_changes_between_members_as_percent_of_their_mean_size": 32.9}, "r²SCAN-D4 against ωB97M-V": {"on_each_member's_sign": {"agree": 1, "disagree": 0, "too_close_to_tell": 1}, "on_each_pair's_order": {"agree": 1, "disagree": 0}, "mean_difference": -7.6, "mean_absolute_difference_as_percent_of_the_mean_size": 26.6, "mean_absolute_difference_in_changes_between_members_as_percent_of_their_mean_size": 20.1}, "LC-ωPBE-D3(BJ) against ωB97M-V": {"on_each_member's_sign": {"agree": 1, "disagree": 0, "too_close_to_tell": 1}, "on_each_pair's_order": {"agree": 1, "disagree": 0}, "mean_difference": -3.65, "mean_absolute_difference_as_percent_of_the_mean_size": 12.8, "mean_absolute_difference_in_changes_between_members_as_percent_of_their_mean_size": 1.4}, "ωB97M-V in C-PCM against ωB97M-V": {"on_each_member's_sign": {"agree": 1, "disagree": 0, "too_close_to_tell": 1}, "on_each_pair's_order": {"agree": 1, "disagree": 0}, "mean_difference": -37.0, "mean_absolute_difference_as_percent_of_the_mean_size": 129.2, "mean_absolute_difference_in_changes_between_members_as_percent_of_their_mean_size": 32.3}}}]}